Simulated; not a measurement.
{"series": "Local modes of Si_Ga–Zn_Ga(0) across hosts", "what_changes": "the host", "about": "These values are gathered from the members' own records, and the series may have further members that aren't given here. A pair of members is compared in the methods that have both. The methods disagree on it if two put it in opposite orders, each by more than any stated margin, and it's otherwise too close to tell if one is within that margin. Signs are counted likewise. A percentage is null where the mean size is within the margin. Agreement between methods doesn't show that they're right.", "quantities": [{"quantity": "the harmonic wavenumber of the highest local vibrational mode of the defect's light atoms and their neighbours, in cm⁻¹", "methods_and_checks": ["Plane-wave PAW DFT in VASP, by finite displacements, in cells of 64 to 224 sites. Each method relaxes the defect itself, on one fixed lattice. A mode counts as local only outside the host's phonon bands, so a defect with none may still vibrate faster than one whose mode lies in a gap between them. Another method's value is for the mode that is highest in r²SCAN, though it may not be that method's own highest. It's r²SCAN's value times their ratio, which may be from a smaller cell or fewer k-points. A small v is a vacancy. For modes of heavier atoms, r²SCAN passed a check against 45 measured lines in semiconductors, with none in an oxide. It found no mode for one. Its harmonic values of the rest were 2.0% off on average and 9% at worst, and its changes between defects in one host were 8% off, with the right sign in 269 of the 270 that were over 3%. HSE06 was about 2% off, and PBEsol and RPBE 3 to 4% too low."], "members": [{"member": "In₀.₅Ga₀.₅As, with In and Ga in alternate (001) planes (the real alloy is mostly random)", "note": "In r²SCAN it lies 37% above the host's phonon bands. The light atom with the largest share is Si (83%), which is nearest to As at 2.38 Å and As at 2.41 Å.", "r²SCAN": 366.0, "HSE06": 377.0, "PBEsol": 363.0, "RPBE": 372.0}, {"member": "crystalline InGaZnO₄, with Ga and Zn ordered in rows", "note": "In r²SCAN it lies 31% above the host's phonon bands. The light atom with the largest share is Si (45%), which is nearest to O at 1.63 Å and O at 1.64 Å.", "r²SCAN": 912.0, "HSE06": 920.0, "PBEsol": 881.0, "RPBE": 901.0}, {"member": "wurtzite GaN", "note": "In r²SCAN it lies 12% above the host's phonon bands. The light atom with the largest share is Si (24%), which is nearest to N at 1.74 Å and N at 1.78 Å.", "r²SCAN": 829.0, "HSE06": 837.0, "PBEsol": 809.0, "RPBE": 827.0}, {"member": "zinc-blende GaAs", "note": "In r²SCAN it lies 34% above the host's phonon bands. The light atom with the largest share is Si (82%), which is nearest to As at 2.37 Å and As at 2.39 Å.", "r²SCAN": 383.0, "HSE06": 396.0, "PBEsol": 380.0, "RPBE": 387.0}, {"member": "zinc-blende GaP", "note": "In r²SCAN it lies 18% above the host's phonon bands. The light atom with the largest share is Si (56%), which is nearest to P at 2.26 Å and P at 2.29 Å.", "r²SCAN": 467.0, "HSE06": 477.0, "PBEsol": 458.0, "RPBE": 469.0}, {"member": "β-Ga₂O₃", "note": "In r²SCAN it lies 16% above the host's phonon bands. The light atom with the largest share is Si (38%), which is nearest to O at 1.62 Å and O at 1.65 Å.", "r²SCAN": 936.0, "HSE06": 944.0, "PBEsol": 914.0, "RPBE": 925.0}], "agreement": {"margin": 10.0, "all methods": {"on_each_member's_sign": {"agree": 6, "disagree": 0}, "on_each_pair's_order": {"agree": 15, "disagree": 0}}, "HSE06 against r²SCAN": {"on_each_member's_sign": {"agree": 6, "disagree": 0}, "on_each_pair's_order": {"agree": 15, "disagree": 0}, "mean_difference": 9.67, "mean_absolute_difference_as_percent_of_the_mean_size": 1.5, "mean_absolute_difference_in_changes_between_members_as_percent_of_their_mean_size": 0.8}, "PBEsol against r²SCAN": {"on_each_member's_sign": {"agree": 6, "disagree": 0}, "on_each_pair's_order": {"agree": 15, "disagree": 0}, "mean_difference": -14.7, "mean_absolute_difference_as_percent_of_the_mean_size": 2.3, "mean_absolute_difference_in_changes_between_members_as_percent_of_their_mean_size": 4.3}, "RPBE against r²SCAN": {"on_each_member's_sign": {"agree": 6, "disagree": 0}, "on_each_pair's_order": {"agree": 15, "disagree": 0}, "mean_difference": -2.0, "mean_absolute_difference_as_percent_of_the_mean_size": 0.9, "mean_absolute_difference_in_changes_between_members_as_percent_of_their_mean_size": 2.8}}}]}